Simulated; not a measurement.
{"formula": "Cs2KGdAt6", "space_group": "Fm-3m", "property": "relaxed structure and formation energy", "method": {"name": "r²SCAN+rVV10", "program": "our DFT code", "known_error": "On compounds with a large volume per atom in our tests, it missed measured formation enthalpies by 0.06 eV per atom and volumes by 1.7% on average."}, "notes": ["DFT took every step of the relaxation. No distortion of lower symmetry was looked for, except any that an order of spins or orbitals brings, so the crystal may be unstable against one.", "The values with spin–orbit coupling rest on a further run, with no atom moved and the spins started along c. All the others leave it out. In our tests on six compounds, our DFT code and VASP differed by 0.01 eV per atom on average in the coupling's effect on the formation energy.", "The hull is built from a list of measured and predicted phases of these elements, in the same method. Most of those were relaxed by a learned potential and then loosely by DFT, which in a few left the potential's cell as it was.", "Our list of phases has no other structure of this formula, so none was compared.", "Nearly all the compounds of At from which the hull is built are copies of like elements' compounds, so a missing competing phase is likelier than usual.", "Spin–orbit coupling, left out unless a result names it, is strong in At. In our r²SCAN tests it raised four astatides' formation energies by 0.2 eV per At atom, lowered KAtF₄'s by as much, and narrowed the astatides' gaps by up to 0.9 eV.", "Astatine has no stable isotope, so this crystal is radioactive.", "The gap in r²SCAN+rVV10 is typically 20 to 30% too narrow, by our tests.", "With spin–orbit coupling a gap in r²SCAN+rVV10 is usually too narrow, so it needn't be nearer the real one than the gap without.", "r²SCAN+rVV10 can choose the wrong magnetic order, or give one to a crystal that really has none."], "caution": "Some of these results are doubtful; see the notes after them.", "values": {"formation_energy_eV_per_atom": -1.433, "energy_above_hull_meV_per_atom": 59, "band_gap_eV": 2.39, "gap_is_direct": true, "least_direct_gap_eV": 2.39, "density_g_per_cm3": 5.36, "volume_Å3_per_atom": 53.35, "magnetic_order": "ferromagnetic", "kind_of_order_is_decided_in_this_method": false, "net_moment_μB_per_formula_unit": 7.0, "formation_energy_with_spin_orbit_eV_per_atom": -1.309, "band_gap_with_spin_orbit_eV": 1.73, "dimensions_of_bonding": 3, "is_polar": false, "nearest_neighbours_Å": {"Gd–At": 3.1, "K–At": 3.33, "Cs–At": 4.55}, "neighbours": {"Cs": "12 At at 4.55 Å [CsAt₁₂ cuboctahedron]", "K": "6 At at 3.33 Å [KAt₆ octahedron]", "Gd": "6 At at 3.10 Å [GdAt₆ octahedron]", "At": "1 Gd at 3.10 Å, 1 K at 3.33 Å and 4 Cs at 4.55 Å"}, "lowest_mixture_of_other_formulas": [{"formula": "Cs3GdAt6", "space_group": "P4_2/m", "share_of_atoms": 0.667, "formation_energy_eV_per_atom": -1.523, "structure_is_by_analogy": true}, {"formula": "K2GdAt5", "space_group": "Pnma", "share_of_atoms": 0.267, "formation_energy_eV_per_atom": -1.413, "structure_is_by_analogy": true}, {"formula": "KAt", "space_group": "Fm-3m", "share_of_atoms": 0.067, "formation_energy_eV_per_atom": -1.491, "structure_is_by_analogy": true}], "energy_above_that_mixture_meV_per_atom": 59}, "structure": {"cell": {"a": 12.874}, "sites": [["Cs", "8c", 0.25, 0.25, 0.25], ["K", "4a", 0, 0, 0], ["Gd", "4b", 0.5, 0.5, 0.5], ["At", "24e", 0.259, 0, 0]], "relaxed_in": "r²SCAN+rVV10", "before_relaxation": {"source": "a guess, made by putting other elements into another crystal's structure, with its cell estimated from like compounds, by learned potentials and a fit to DFT's volumes", "space_group": "Fm-3m", "cell": {"a": 13.029}, "sites": [["Cs", "8c", 0.25, 0.25, 0.25], ["K", "4a", 0, 0, 0], ["Gd", "4b", 0.5, 0.5, 0.5], ["At", "24e", 0.2616, 0, 0]]}}, "notes_on_the_results": {"notes": ["Another state ties with parallel spins, which are shown by convention.", "The formation energy is relative to bcc Cs, bcc K, ferromagnetic hcp Gd and solid At₂ (a calculated form, as the solid has never been made).", "The relaxed crystal is itself among the listed phases, one built by analogy with a form of Cs₂KYI₆.", "The magnetic order is undecided, since the lowest states are too close to rank with confidence. The spins lie 9.1 Å or more apart and hardly couple, so they would be paramagnetic at all but the lowest temperatures.", "The band gap is direct, at Γ. Both edges of the gap belong to the minority spin."]}, "run_times": {"relaxation_and_ground_state": ["Our DFT code, r²SCAN+rVV10 single point, 4 runs (spin-polarised): from 58 s (10 atoms, 16 k-points, light settings) to 2.0 min (20 atoms, 8 k-points, light settings) on 4 vCPUs (Intel Xeon), summing to 6.0 min.", "Our DFT code, r²SCAN+rVV10 single point (20 atoms, 16 k-points, spin-polarised, light settings): 51 s on 16 vCPUs (Intel Xeon).", "Our DFT code, r²SCAN+rVV10 relaxation (10 atoms, 16 k-points, spin-polarised, 14 steps): 11 min on 4 vCPUs (Intel Xeon).", "Our DFT code, r²SCAN+rVV10 relaxation, 2 runs (spin-polarised, 2 steps): 46 s (10 atoms, 4×4×4 k-mesh) and 5.3 min (20 atoms, 32 k-points) on 16 vCPUs (Intel Xeon).", "Our DFT code, r²SCAN+rVV10 single point with band energies (10 atoms, 4×4×4 k-mesh, bands at 22 k-points, spin-polarised): 75 s on 16 vCPUs (Intel Xeon).", "Our DFT code, r²SCAN+rVV10 single point with band energies, 2 runs (10 atoms, spin-polarised): 89 s (16 k-points, bands at 8 k-points) and 2.2 min (4×4×4 k-mesh, bands at 2 k-points) on 4 vCPUs (Intel Xeon).", "Our DFT code, r²SCAN+rVV10+SOC single point with band energies, 2 runs (10 atoms, 16 k-points): 3.6 min (bands at 8 k-points) and 15 min (with a search for the band edges over many further k-points) on 16 vCPUs (Intel Xeon).", "Together these used 8.5 vCPU-hours."]}}